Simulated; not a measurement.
{"reaction": "Si(CH3)4 + HBr → SiBr(CH3)3 + CH4", "what": "Protolysis in the gas: the Br of HBr takes the place of CH3 on Si, and that leaves with its H.", "about": "One reaction of two uncharged molecules in the gas. The first is a precursor for atomic layer or chemical vapour deposition, a fragment of one or the product of its earlier exchanges, and the other a co-reactant, etchant, by-product or radical that it may meet. Such reactions run where doses overlap, and are only analogues of those on a surface. The reaction was listed by rule, so the same pair may react faster in another way, and its molecules may never have been made. Each is taken as a monomer, though some, such as BH3 and many of Al's, dimerise. Formulas show which atoms are joined, and no multiple bonds.", "method": {"program": "PySCF 2.15.1, in Gaussian basis sets with density fitting. Elements beyond Kr have scalar-relativistic core potentials, and lighter ones no relativity.", "search": "The learned potential OrbMol-v2 searched each molecule's shapes, conformers and spins. It sought the path from random guesses with the bonds half made, and by drawing the free molecules together, and followed each saddle down on both sides. Isomers of one complex are taken to interconvert freely.", "structures": "The lowest few forms of each molecule and the lowest path's saddles were relaxed in ωB97X-D3(BJ), in def2-TZVP with def2-SVP on C and H. So were that path's intermediates, and the reactants' complex and the deepest one where the potential binds them by over 34 kJ/mol, in one whole spin. That functional also gave the harmonic vibrations (by finite differences), the dipoles, the Mayer bond orders and the Hirshfeld charges, whose free atoms are spherical, spin-restricted Hartree–Fock ones.", "energies": "Single points on those structures in def2-TZVPD, with no counterpoise correction. ωB97M-V is the main method, and each molecule has the spin that is lowest in it. Open shells are unrestricted, and so is a singlet saddle, pair's complex or molecule with a partly filled d shell, where ωB97X-D3(BJ) finds that lower. Those states were tested for stability only in that functional, from which the others start. The d⁰ molecules of Cr, Ru and Os were tested too, unless a doubt says otherwise, but are taken as open shells only where all four functionals prefer that by 8 kJ/mol or more, since exact exchange favours it. Other singlet molecules are restricted and untested. r²SCAN has no exact exchange, and usually puts barriers too low. Spin–orbit coupling is left out, but for the levels of free O, OH and halogen atoms, which are from separate first-order PBE0 runs in our DFT code.", "CCSD(T)": "On restricted Hartree–Fock orbitals with a frozen core, in def2-TZVPP, plus MP2's change on going to def2-QZVPP. It isn't extrapolated to a complete basis. Transition metals' outer s and p shells, and the d shells of Ga to Br and In to I, are correlated in these valence bases with no counterpoise correction, which overbinds their saddles and complexes (by up to 26 kJ/mol, or 39%, in a few tests in MP2).", "thermal_terms": "Ideal gases at 1 bar, of rigid rotors with unscaled harmonic vibrations, each in one conformer. The entropy of modes under about 100 cm⁻¹ is damped by Grimme's formula. All the methods share these terms.", "rates": "Transition-state theory from the free reactants over each saddle, with Eckart's tunnelling. That is in series with their meeting, as hard spheres 5 Å across, and with the products' parting, by detailed balance with such a meeting (or for a single product, with its falling apart at kT/h). They're forward rates, in the limit of high pressure, with any complex in a steady state. An error of 10 kJ/mol changes one eightfold at 300 °C. The shared entropies' error can be tenfold too, and isn't in the spread."}, "known_errors": ["Against measurements on small molecules, ωB97M-V missed three of our five marks. Its reaction enthalpies are off by 7 kJ/mol on average (8%) in 27 cases with no transition metal, which passed, and by 20 (24%) in 14 with one, which missed. Its 16 rates of abstraction are off threefold on average, which passed. Its 12 other rates are off twentyfold, and their changes between like cases by 106%, which missed. The worst are its only two of transition metals: Ti(NMe2)4 with NH3 is ten million times too slow, for no known reason, and Fe(CO)4 with H2, which changes spin, 20,000 times too fast. Its 20 activation energies are off by 7 kJ/mol (42%), which missed. In that order CCSD(T), which lacks that Ti case, is off by 6%, 16%, elevenfold, eightfold and 21%. Four more cases have no calculated rate. Nearly all the rates are of silanes and germanes, and none is of Mo, W, Ru, Rh or Ir, nor of an exchange between centres, a silylation, an addition to an oxo or a transfer of O.", "In 47 random cases with a rate, most of them small, a separate search from other random starts gave one over ten times higher in 1 (2%), by 300,000 times, and over ten times lower in 2.", "DFT refines only the potential's lowest saddle for a stage, unless that fails. "], "molecules": {"Si(CH3)4": {"spin": "singlet", "reacting_bonds": ["Si–C 1.88 Å, order 1.12"], "charges_e": ["Si +0.39"], "dipole_D": 0.0, "symmetry_number": 12}, "HBr": {"spin": "singlet", "reacting_bonds": ["H–Br 1.42 Å, order 0.99"], "dipole_D": 0.95, "symmetry_number": 1}, "SiBr(CH3)3": {"spin": "singlet", "reacting_bonds": ["Si–Br 2.24 Å, order 1.06"], "charges_e": ["Si +0.37"], "dipole_D": 2.55, "symmetry_number": 3}, "CH4": {"spin": "singlet", "reacting_bonds": ["H–C 1.10 Å, order 1.00"], "dipole_D": 0.0, "symmetry_number": 12}}, "reaction_enthalpy_at_298_K_kJ_mol": {"ωB97M-V": -110.0, "PW6B95-D3(BJ)": -114.3, "PBE0-D3(BJ)": -111.4, "r²SCAN-D4": -112.9, "CCSD(T)": -109.8, "range": "4.5 kJ/mol, 4% of their mean size", "signs": "agree"}, "of_which_zero_point_kJ_mol": 8.9, "reaction_entropy_at_298_K_J_mol_K": 6.3, "ωB97M-V_reaction_free_energy_at_1_bar_kJ_mol": {"100 °C": -112.3, "200 °C": -112.6, "300 °C": -112.8, "400 °C": -112.8}, "paths": [{"whole_spin": "singlet", "tries": 128, "path": "The lowest found. A lower one may exist.", "stages": [{"imaginary_mode_cm-1": "199i", "enthalpy_over_the_free_reactants_at_298_K_kJ_mol": {"ωB97M-V": 134.7, "PW6B95-D3(BJ)": 130.5, "PBE0-D3(BJ)": 124.7, "r²SCAN-D4": 124.0, "CCSD(T)": 146.6, "range": "22.6 kJ/mol, 17% of their mean size", "signs": "agree"}, "of_which_zero_point_kJ_mol": 10.9, "entropy_at_298_K_J_mol_K": -130.6, "parting": ["Si–C 2.22 Å, order 0.51", "H–Br 2.03 Å, order 0.31"], "forming": ["Si–Br 3.04 Å, order 0.25", "H–C 1.20 Å, order 0.59"], "other_bonds_between_the_two": ["Si–H 1.86 Å, order 0.18"], "charge_on_the_first_reactants_atoms_e": 0.41, "structure_Å": "C 0.00 0.00 0.00; H 0.33 -0.95 -0.44; H -0.27 0.72 -0.78; H -0.91 -0.18 0.59; Si 1.35 0.68 1.06; C 2.43 2.10 0.57; H 1.98 2.66 -0.26; H 2.54 2.81 1.41; H 3.43 1.73 0.29; C 2.47 -0.74 1.55; H 2.97 -1.07 0.62; H 1.92 -1.61 1.95; H 3.25 -0.45 2.26; C 0.69 0.87 3.17; H 1.72 1.00 3.52; H 0.03 1.45 3.84; H 0.36 -0.18 3.20; Br -0.65 2.98 1.16; H 0.29 1.58 2.30"}]}], "rates": {"°C": [100, 200, 300, 400], "log10_rate_constant_cm3_per_molecule_and_s": {"ωB97M-V": [-32.1, -28.0, -25.3, -23.4], "PW6B95-D3(BJ)": [-31.5, -27.5, -24.9, -23.1], "PBE0-D3(BJ)": [-30.7, -26.9, -24.4, -22.6], "r²SCAN-D4": [-30.6, -26.8, -24.3, -22.6], "CCSD(T)": [-33.8, -29.3, -26.4, -24.3], "range": [3.2, 2.5, 2.1, 1.7]}, "ωB97M-V_log10_chance_per_collision": [-22.6, -18.6, -15.9, -14.0], "ωB97M-V_limited_at_300_°C_by": "a saddle", "ωB97M-V_tunnelling_factor_at_the_highest_saddle": [1.0, 1.0, 1.0, 1.0]}, "run_times": ["search over shapes, conformers and spins, with the learned potential OrbMol-v2, 4 runs (2 to 17 atoms): 9 to 30 s each on 4 vCPUs (AMD EPYC, Intel Xeon).", "ωB97X-D3(BJ) relaxations and vibrations, and single points in four functionals, in PySCF, 2 runs (14 to 17 atoms): 256 to 282 s each on 8 vCPUs (AMD EPYC).", "ωB97X-D3(BJ) relaxations and vibrations, and single points in four functionals, in PySCF, 2 runs (2 to 5 atoms): 10 to 15 s each on 4 vCPUs (AMD EPYC).", "search for a reaction's path, with the learned potential OrbMol-v2, 2 runs (19 atoms): 320 to 340 s each on 16 vCPUs (Intel Xeon).", "ωB97X-D3(BJ) saddle search and vibrations, and single points in four functionals, in PySCF (19 atoms): 856 s on 8 vCPUs (AMD EPYC).", "CCSD(T) in a triple-zeta basis, and MP2 in that and a quadruple-zeta one, in PySCF (19 atoms): 3,135 s on 32 vCPUs (AMD EPYC).", "CCSD(T) in a triple-zeta basis, and MP2 in that and a quadruple-zeta one, in PySCF, 2 runs (14 to 17 atoms): 935 to 1,135 s each on 16 vCPUs (AMD EPYC).", "CCSD(T) in a triple-zeta basis, and MP2 in that and a quadruple-zeta one, in PySCF, 2 runs (2 to 5 atoms): 6 to 7 s each on 4 vCPUs (AMD EPYC)."]}